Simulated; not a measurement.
{"formula": "LiPd3Al", "space_group": "Cmcm", "property": "plasma frequency and Fermi velocity", "method": {"name": "r²SCAN", "program": "The DFT code and BoltzTraP2 26.3.1", "known_error": "In our tests on 28 metals, its plasma frequencies missed the measured ones by 13% in the median and were mostly too high, most of all in the magnets Fe and FeSn, at 1.7 and 2.6 times the measured."}, "notes": ["BoltzTraP2 interpolated the bands from 654 irreducible k-points. The sums over the Fermi surface are at 300 K, without spin–orbit coupling. The plasma frequency is Drude's, unscreened. All electrons are taken to have one mean free path λ, which isn't calculated. Correlations that make electrons heavier are left out."], "structure": {"cell": {"a": 4.111, "b": 16.123, "c": 4.118}, "sites": [["Li", "4c", 0, 0.1516, 0.25], ["Pd", "4c", 0, 0.5607, 0.25], ["Pd", "4c", 0, 0.7498, 0.25], ["Pd", "4c", 0, 0.9392, 0.25], ["Al", "4c", 0, 0.3481, 0.25]], "relaxed_in": "r²SCAN", "starting_structure": "a guess, made by putting other elements into another crystal's structure, and relaxing or resizing it with learned potentials"}, "values": {"plasma_frequency_eV": 6.16, "rms_fermi_velocity_1e5_m_per_s": 8.97, "resistivity_times_mean_free_path_1e-16_ohm_m2": 12.3, "lowest_plasma_frequency_eV": 5.96, "highest_plasma_frequency_eV": 6.47, "resistivity_times_mean_free_path_along_best_axis_1e-16_ohm_m2": 11.2, "resistivity_times_mean_free_path_along_worst_axis_1e-16_ohm_m2": 13.0}, "ground_state": {"method": "r²SCAN", "program": "dft", "energy_above_hull_meV_per_atom": 0, "magnetic_order": "none"}, "notes_on_the_results": {"notes": ["The plasma frequency is 6.47 eV along b, 6.04 along a and 5.96 along c, with a root mean square of 6.16. On their own k-mesh, these sums have 0.25 states per eV and atom at the Fermi level.", "The resistivity times λ is 11.2 × 10⁻¹⁶ Ω m² along b, 13.0 along c and 13.0 along a, with a harmonic mean of 12.3."]}, "run_times": {"this_property": ["r²SCAN single point with band energies, 5 runs (10 atoms, 320 k-points): from 4 s (bands at 112 k-points) to 10 s (bands at 654 k-points) on 16 vCPUs (AMD EPYC), summing to 37 s.", "BoltzTraP2, band interpolation and Boltzmann transport, 3 runs (10 atoms, 6 bands): from 17 s (265 irreducible k-points) to 18 s (112 irreducible k-points) on 4 vCPUs (Intel Xeon), summing to 52 s.", "Together these used 13 vCPU-minutes."]}}